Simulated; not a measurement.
{"formula": "AgRuF5", "space_group": "C2/c", "property": "altermagnetism and spin splitting", "method": {"name": "r²SCAN", "program": "dft", "known_error": "Its classing of a given order agreed with a second analysis for all 137 antiferromagnets in our tests, so it is as sure as the calculated order and structure."}, "notes": ["These values belong to the calculated collinear order, which may well not be the real one, and another order would have others.", "The remaining notes are on the crystal's structure and ground state.", "r²SCAN can choose the wrong magnetic order, or give one to a crystal that really has none."], "caution": "The crystal's structure or ground state is in some doubt; see the notes after the results.", "values": {"is_altermagnet": false, "largest_spin_moment_within_a_sphere_μB": 1.13, "best_other_order_less_best_altermagnet_meV_per_magnetic_atom": -1.3}, "structure": {"cell": {"a": 8.91, "b": 10.148, "c": 6.214, "beta": 126.91}, "sites": [["Ag", "4e", 0, 0.1121, 0.25], ["Ru", "4c", 0.25, 0.25, 0], ["F", "4e", 0, 0.6672, 0.25], ["F", "8f", 0.1433, 0.0895, 0.0247], ["F", "8f", 0.256, 0.3084, 0.2925]], "relaxed_in": "r²SCAN", "starting_structure": "a guess, made by putting other elements into another crystal's structure, and relaxing or resizing it with learned potentials"}, "ground_state": {"method": "r²SCAN", "program": "dft", "energy_above_hull_meV_per_atom": 0, "magnetic_order": "antiferromagnetic"}, "notes_on_the_results": {"notes": ["In the calculated order, spins are opposed in all of the Ru–Ru pairs at 3.59 Å. The real crystal's pattern can be another.", "It isn't an altermagnet, since a translation takes one spin's atoms to the other's, which makes the two spins' bands the same at every k-point. Of the orders that were searched, the best altermagnet lies 1.3 meV per Ru higher. That compares the best order of each sort on the structure and k-points of the search's rougher runs, and so leaves out what each gains by relaxing.", "The remaining notes are on the crystal's structure and ground state.", "An estimate puts this formula's other structure higher. It rests on a stored DFT result in the DFT code's r²SCAN+rVV10, shifted by a fit to the scale of the DFT code's r²SCAN. Only the shift depends on a structure that a learned potential relaxed.", "Without a U, the gap in r²SCAN of a compound with moments on an open d shell can be several times too narrow.", "The ground state leaves out spin–orbit coupling, which is strong on Ru, and can change or remove the moments, and with them the order and any gap."]}}